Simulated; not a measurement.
{"formula": "Sr5RhCl5", "space_group": "C2/m", "property": "magnetic ground state among collinear orders", "method": {"name": "r²SCAN+rVV10", "program": "dft", "known_error": "On insulators without a U in our tests, it told rightly whether a magnet has a net moment or is an antiferromagnet in 124 of 135, missed measured ordered moments by 0.4 μB on average, and gave an order to 9 of 22 that really have none. Its competing phases and elements may have used any of our builds. Put on one zero, their energies agreed within 0.13 meV per atom in nine of ten, but about one magnetic run in fifty ended in another state."}, "notes": ["The moments are spins alone, and a site's is that within a sphere whose radius is about 0.4 of its atom's shortest bond.", "A label such as Sr2 counts that element's sites, in the structure's order."], "caution": "Some of these results are doubtful; see the notes after them.", "values": {"magnetic_order": "antiferromagnetic", "kind_of_order_is_decided_in_this_method": true, "net_moment_μB_per_formula_unit": 0.0, "site_moments_μB": {"Sr2": [0.07, -0.07], "Sr3": [0.05, -0.05], "Rh": [0.18, -0.18]}, "list_of_orders": [{"order": "the ground state's order (spins opposed in all of the Rh–Rh pairs at 5.90 Å and none at 8.71 Å)", "energy_meV_per_magnetic_atom": -83}, {"order": "spins opposed in all of the Rh–Rh pairs at 5.90 Å and all at 8.71 Å", "energy_meV_per_magnetic_atom": -82}, {"order": "parallel spins (0.1 μB on Rh)", "energy_meV_per_magnetic_atom": 0}, {"order": "no moments", "energy_meV_per_magnetic_atom": 51}]}, "structure": {"cell": {"a": 14.199, "b": 5.921, "c": 8.708, "beta": 105.9}, "sites": [["Sr", "2a", 0, 0, 0], ["Sr", "4i", 0.3502, 0, 0.6856], ["Sr", "4i", 0.3609, 0, 0.1658], ["Rh", "2b", 0, 0.5, 0], ["Cl", "2d", 0, 0.5, 0.5], ["Cl", "4i", 0.1912, 0, 0.8586], ["Cl", "4i", 0.2107, 0, 0.3546]], "relaxed_in": "r²SCAN+rVV10", "starting_structure": "a guess, made by putting other elements into a known structure and scaling its cell"}, "ground_state": {"method": "r²SCAN+rVV10", "program": "dft", "energy_above_hull_meV_per_atom": 82}, "notes_on_the_results": {"notes": ["By their coarse meshes of k-points, the list's energies can be several meV off.", "Spins are opposed in all of the Rh–Rh pairs at 5.92 Å and in half at 7.69 Å. The spins form alternating (110) layers, 5.4 Å apart.", "This is the lowest state found from seven collinear starts. The list's distances and energies, per Rh, are from rougher runs with fewer k-points, on the structure relaxed from parallel spins. With the two compared states relaxed and with the full k-points, this state lies 77 meV per Rh below parallel spins.", "In r²SCAN+rVV10, a gap as narrow as this crystal's is often half the real one, or less."]}}